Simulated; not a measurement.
{"reaction": "Ga(C2H5)3 + Br → Ga(C2H4)(C2H5)2 + HBr", "what": "Abstraction in the gas: Br takes H from C.", "about": "One reaction of two uncharged molecules in the gas. The first is a precursor for atomic layer or chemical vapour deposition, a fragment of one or the product of its earlier exchanges, and the other a co-reactant, etchant, by-product or radical that it may meet. Such reactions run where doses overlap, and are only analogues of those on a surface. The reaction was listed by rule, so the same pair may react faster in another way, and its molecules may never have been made. Each is taken as a monomer, though some, such as BH3 and many of Al's, dimerise. Formulas show which atoms are joined, and no multiple bonds.", "method": {"program": "PySCF 2.15.1, in Gaussian basis sets with density fitting. Elements beyond Kr have scalar-relativistic core potentials, and lighter ones no relativity.", "search": "The learned potential OrbMol-v2 searched each molecule's shapes, conformers and spins. It sought the path from random guesses with the bonds half made, and by drawing the free molecules together, and followed each saddle down on both sides. Isomers of one complex are taken to interconvert freely.", "structures": "The lowest few forms of each molecule and the lowest path's saddles were relaxed in ωB97X-D3(BJ), in def2-TZVP with def2-SVP on C and H. So were that path's intermediates, and the reactants' complex and the deepest one where the potential binds them by over 34 kJ/mol, in one whole spin. That functional also gave the harmonic vibrations (by finite differences), the dipoles, the Mayer bond orders and the Hirshfeld charges, whose free atoms are spherical, spin-restricted Hartree–Fock ones.", "energies": "Single points on those structures in def2-TZVPD, with no counterpoise correction. ωB97M-V is the main method, and each molecule has the spin that is lowest in it. Open shells are unrestricted, and so is a singlet saddle, pair's complex or molecule with a partly filled d shell, where ωB97X-D3(BJ) finds that lower. Those states were tested for stability only in that functional, from which the others start. The d⁰ molecules of Cr, Ru and Os were tested too, unless a doubt says otherwise, but are taken as open shells only where all four functionals prefer that by 8 kJ/mol or more, since exact exchange favours it. Other singlet molecules are restricted and untested. r²SCAN has no exact exchange, and usually puts barriers too low. Spin–orbit coupling is left out, but for the levels of free O, OH and halogen atoms, which are from separate first-order PBE0 runs in our DFT code.", "thermal_terms": "Ideal gases at 1 bar, of rigid rotors with unscaled harmonic vibrations, each in one conformer. The entropy of modes under about 100 cm⁻¹ is damped by Grimme's formula. All the methods share these terms.", "rates": "Transition-state theory from the free reactants over each saddle, with Eckart's tunnelling. That is in series with their meeting, as hard spheres 5 Å across, and with the products' parting, by detailed balance with such a meeting (or for a single product, with its falling apart at kT/h). They're forward rates, in the limit of high pressure, with any complex in a steady state. An error of 10 kJ/mol changes one eightfold at 300 °C. The shared entropies' error can be tenfold too, and isn't in the spread."}, "known_errors": ["Against measurements on small molecules, ωB97M-V missed three of our five marks. Its reaction enthalpies are off by 7 kJ/mol on average (8%) in 27 cases with no transition metal, which passed, and by 20 (24%) in 14 with one, which missed. Its 16 rates of abstraction are off threefold on average, which passed. Its 12 other rates are off twentyfold, and their changes between like cases by 106%, which missed. The worst are its only two of transition metals: Ti(NMe2)4 with NH3 is ten million times too slow, for no known reason, and Fe(CO)4 with H2, which changes spin, 20,000 times too fast. Its 20 activation energies are off by 7 kJ/mol (42%), which missed. In that order CCSD(T), which lacks that Ti case, is off by 6%, 16%, elevenfold, eightfold and 21%. Four more cases have no calculated rate. Nearly all the rates are of silanes and germanes, and none is of Mo, W, Ru, Rh or Ir, nor of an exchange between centres, a silylation, an addition to an oxo or a transfer of O.", "In 47 random cases with a rate, most of them small, a separate search from other random starts gave one over ten times higher in 1 (2%), by 300,000 times, and over ten times lower in 2.", "DFT refines only the potential's lowest saddle for a stage, unless that fails. "], "molecules": {"Ga(C2H5)3": {"spin": "singlet", "reacting_bonds": ["C–H 1.10 Å, order 0.97"], "charges_e": ["Ga +0.50", "C -0.13"], "dipole_D": 0.0, "symmetry_number": 3}, "Br": {"spin": "doublet", "dipole_D": 0.0, "symmetry_number": 1}, "Ga(C2H4)(C2H5)2": {"spin": "doublet", "charges_e": ["Ga +0.42"], "dipole_D": 0.23, "symmetry_number": 1}, "HBr": {"spin": "singlet", "reacting_bonds": ["Br–H 1.42 Å, order 0.99"], "charges_e": ["Br -0.10"], "dipole_D": 0.95, "symmetry_number": 1}}, "reaction_enthalpy_at_298_K_kJ_mol": {"ωB97M-V": 14.0, "PW6B95-D3(BJ)": 0.4, "PBE0-D3(BJ)": 1.7, "r²SCAN-D4": -11.0, "range": "25.0 kJ/mol, of values near zero", "signs": "differ"}, "of_which_zero_point_kJ_mol": -15.5, "reaction_entropy_at_298_K_J_mol_K": 21.4, "ωB97M-V_reaction_free_energy_at_1_bar_kJ_mol": {"100 °C": 5.5, "200 °C": 2.4, "300 °C": -1.0, "400 °C": -4.4}, "paths": [{"whole_spin": "doublet", "tries": 200, "path": "The lowest found. A lower one may exist.", "stages": [{"saddle_between": "the reactants' complex and the products' complex, by descents on the potential, whose saddle is like this one", "imaginary_mode_cm-1": "95i", "enthalpy_over_the_free_reactants_at_298_K_kJ_mol": {"ωB97M-V": 8.0, "PW6B95-D3(BJ)": -8.5, "PBE0-D3(BJ)": -12.4, "r²SCAN-D4": -26.8, "range": "34.8 kJ/mol, 250% of their mean size", "signs": "differ"}, "of_which_zero_point_kJ_mol": -12.9, "entropy_at_298_K_J_mol_K": -122.7, "parting": ["C–H 1.97 Å, order 0.15"], "forming": ["Br–H 1.47 Å, order 0.83"], "charge_on_the_first_reactants_atoms_e": 0.1, "spin_on_them": 0.9, "structure_Å": "Ga 0.00 0.00 0.00; C 0.60 -1.81 0.47; H 1.70 -1.82 0.44; H 0.33 -2.00 1.53; C 0.03 -2.91 -0.44; H 0.32 -2.75 -1.49; H 0.38 -3.91 -0.15; H -1.07 -2.93 -0.40; C -1.36 0.55 -1.31; H -2.35 0.48 -0.80; H -1.39 -0.20 -2.11; C -1.16 1.96 -1.88; H -1.98 2.25 -2.56; H -0.22 2.02 -2.45; H -1.11 2.72 -1.08; C 0.85 1.52 1.08; H 1.18 1.13 2.05; H 0.14 2.36 1.16; C 1.87 1.64 0.06; H 1.95 0.51 -1.56; H 1.81 2.44 -0.69; H 2.86 1.20 0.22; Br 2.00 -0.34 -2.75"}], "lowest_complexes_found": [{"what": "the reactants' complex", "enthalpy_over_the_free_reactants_at_298_K_kJ_mol": {"ωB97M-V": -144.2, "PW6B95-D3(BJ)": -158.8, "PBE0-D3(BJ)": -162.2, "r²SCAN-D4": -180.3, "range": "36.1 kJ/mol, 22% of their mean size", "signs": "agree"}, "entropy_at_298_K_J_mol_K": -104.6, "parting": ["C–H 1.10 Å, order 0.96"], "forming": ["Br–H 3.20 Å, order 0.00"], "other_bonds_between_the_two": ["Ga–Br 2.34 Å, order 0.95"], "charge_on_the_first_reactants_atoms_e": 0.28, "spin_on_them": 0.97}]}], "rates": {"°C": [100, 200, 300, 400], "log10_rate_constant_cm3_per_molecule_and_s": {"ωB97M-V": [-13.9, -13.5, -13.2, -12.9], "PW6B95-D3(BJ)": [-11.6, -11.7, -11.7, -11.6], "PBE0-D3(BJ)": [-11.1, -11.3, -11.3, -11.3], "r²SCAN-D4": [-9.7, -9.9, -10.1, -10.3], "range": [4.2, 3.6, 3.1, 2.6]}, "ωB97M-V_log10_chance_per_collision": [-4.4, -4.0, -3.7, -3.5], "ωB97M-V_limited_at_300_°C_by": "a saddle", "ωB97M-V_tunnelling_factor_at_the_highest_saddle": [1.0, 1.0, 1.0, 1.0]}, "doubts": ["Some of these results are doubtful; see the notes after them."], "notes_on_the_results": {"doubts": ["At 100 °C and 1 bar a complex's free energy in ωB97M-V is 105 kJ/mol under both the free reactants' and the products'. So once collisions have cooled it the pair can be held there, and the products may come far more slowly than this rate, which counts only free reactants."]}, "run_times": ["search over shapes, conformers and spins, with the learned potential OrbMol-v2, 3 runs (2 to 22 atoms): 14 to 103 s each on 4 vCPUs (AMD EPYC, Intel Xeon).", "ωB97X-D3(BJ) relaxations and vibrations, and single points in four functionals, in PySCF, 2 runs (21 to 22 atoms): 920 to 1,628 s each on 8 vCPUs (AMD EPYC).", "ωB97X-D3(BJ) relaxations and vibrations, and single points in four functionals, in PySCF, 2 runs (1 to 2 atoms): 7 to 10 s each on 4 vCPUs (AMD EPYC).", "search for a reaction's path, with the learned potential OrbMol-v2, 2 runs (23 atoms): 1,169 to 1,298 s each on 16 vCPUs (AMD EPYC).", "ωB97X-D3(BJ) saddle search and vibrations, and single points in four functionals, in PySCF (23 atoms): 4,067 s on 8 vCPUs (AMD EPYC).", "ωB97X-D3(BJ) relaxation of a complex, its vibrations, and single points in four functionals, in PySCF (23 atoms): 3,906 s on 8 vCPUs (AMD EPYC)."]}